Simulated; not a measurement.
{"material": "Im-3m W(110) on Pnnm OsP₂(001)", "family": "metals on semiconductors and insulators", "design": {"substrate": "OsP2", "film": "W", "fit": 1}, "method": "One abrupt interface between two stoichiometric slabs in vacuum, at 0 K, with the film strained to the substrate. Indices are on the axes of each space group's standard setting. Each crystal was relaxed beforehand in r²SCAN+rVV10 in VASP. The learned potential PET-MAD ranked its faces and endings, and with D3 chose the arrangement, and but for magnetic metals and some other magnets set the film's thinning and inner displacements and each slab's far face, which DFT holds as they are. r²SCAN+rVV10 in our DFT code (PAW, 480 eV, dipole correction) relaxed up to 6 Å on each side of the interface, and the same atoms of each slab alone, for up to three pairs of endings. The values are those of the pair with the highest work of separation less the cost of its two cuts, which is the potential's less what the bare slabs gain in DFT. Band edges are those of the unstrained bulk crystals in HSE06, plus any spin–orbit shift from r²SCAN in VASP, lined up by the atoms' potentials in each slab's middle, and followed to the interface along any field there.", "check_against_measurements": {"summary": "The barriers were compared with published measurements on 249 pairs, whatever face was measured and with a pair's two barriers related by its measured gap, and were 0.45 eV off for electrons and 0.53 for holes (root mean square), with the largest misses on wide gaps. Their differences between two substrates under one metal beat predicting none, though for electrons only narrowly without the gaps of over 5 eV, but those between two metals on one substrate didn't: they were 0.44 eV off against 0.38, though 70% of those measured at 0.2 eV or more had the right sign. The works were compared with those of 62 pairs, mostly from liquid drops on ceramics or glass and then raised by 28% (the median by which the solid metals' calculated surface energies exceed their liquids' measured surface tensions), and were 0.76 J/m² too high on average, most of all on nitrides, SiC and diamond, and their differences were worse than predicting none (1.04 against 0.54 J/m²). The dipole is unchecked. Where two metals' barriers were calculated to differ by 0.65 eV or more, the measured difference was typically a third of that, so a ranking of metals is the calculation's, and may not hold in real contacts. The 25 electron barriers that were calculated at 0.6 eV or less, with 1.5 eV or more for holes, were 0.5 eV too low on average. About a fifth of the library was added after this comparison: most of its magnets, ordered alloys and semimetals, every crystal of over 24 atoms, and those with Pr, Nd or a noble gas. Eleven electron barriers with those metals, seven of them Cr's, were then 0.77 eV off, or 0.43 without Cr on BN, which was 2.2 eV too low. Three more were stopped unfinished.", "properties": {"electron barrier": {"bar": "missed, with an error in a change of substrate of 0.63 eV, against a bar of 0.40 and 1.31 for predicting no change", "least_change_taken_as_resolved": "0.65 eV"}, "hole barrier": {"bar": "missed, with an error in a change of substrate of 0.80 eV, against a bar of 0.40 and 1.71 for predicting no change", "least_change_taken_as_resolved": "0.8 eV"}}, "failed": {"a barrier's change between two metals on one substrate": "an error of 0.44 eV, against a bar of 0.40 and 0.38 for predicting no change", "work of separation": "an error in a change of 1.04 J/m², against a bar of 0.45 and 0.54 for predicting no change"}}, "warnings": ["Nothing tests how far the two crystals would react in time, or whether this interface could be grown. Other faces, endings or oxygen contents can give very different values."], "caution": "Some of these results are doubtful; see the notes after them.", "substrate": {"formula": "OsP2", "space_group": "Pnnm", "lattice_lengths_A": [5.088, 5.895, 2.931], "face": "(001)", "cells_in_the_ending": 1, "outer_planes_before_relaxing": "OsP₂, OsP₂ at 1.5 Å, OsP₂ at 2.9 Å", "on_the_relaxed_bare_face": "each element's outermost atom lies at a depth of 0.0 Å for P and 0.1 Å for Os", "hse06_gap_eV": 1.38, "r2scan_rvv10_gap_without_spin_orbit_coupling_eV": 0.92, "spin_orbit_coupling_included": true, "bare_ionisation_energy_eV": 5.7, "bare_electron_affinity_eV": 4.32}, "film": {"formula": "W", "space_group": "Im-3m", "lattice_lengths_A": [3.159, 3.159, 3.159], "face": "(110)", "cells_in_the_ending": 1, "outer_planes_before_relaxing": "W, W at 2.2 Å", "note": "The lattice lengths are the unstrained crystal's, and the bare levels the strained film's.", "bare_work_function_eV": 5.14}, "fit": "9 cells of W(110) on 2 of OsP₂(001), with [1-13] along [100], in 60.0 Å² and 150 atoms; the film is strained by −0.9% and −4.7% in the plane and +2.3% along its normal", "values": {"electron_barrier_eV": 0.85, "hole_barrier_eV": 0.53, "work_of_separation_J_per_m2": 4.74, "shortest_distance_across_A": 2.49, "interface_dipole_eV": -0.03}, "standard_errors": {}, "definitions": {"electron_barrier_eV": "The substrate's conduction edge less the Fermi level.", "hole_barrier_eV": "The Fermi level less the substrate's valence edge.", "work_of_separation_J_per_m2": "The energy to part the interface into two relaxed slabs, with the film still strained.", "shortest_distance_across_A": "The shortest distance between an atom of the substrate and one of the film.", "interface_dipole_eV": "How far joining raises the film's levels against the substrate's, from where a common vacuum level puts them."}, "search": ["the learned potential PET-MAD, with D3's dispersion, relaxed 32 placings, and has a work of separation of 4.70 J/m² for this one", "OsP₂ ends, before relaxing and in one cell of its face, in OsP₂, OsP₂ at 1.5 Å, OsP₂ at 2.9 Å"], "other_endings": [], "bonding": "shortest distance across 2.49 Å (W–P, the film's atom first); contacts within 1.17 times their covalent radii and 0.7 Å of both atoms' shortest: W–P 21.7 per nm² at 2.49–3.15 Å, W–Os 10.0 per nm² at 2.57–2.86 Å", "structure": {"cell_A": [[5.088, 0.0, 0.0], [0.0, 11.789, 0.0], [0.0, 0.0, 50.4]], "symbols": "Os P P Os P P Os P P Os P P Os P P Os P P Os P P Os P P Os P P Os P P Os P P Os P P Os P P Os P P Os P P Os P P Os P P Os P P Os P P Os P P Os P P Os P P Os P P Os P P Os P P Os P P Os P P Os P P Os P P Os P P Os P P Os P P W W W W W W W W W W W W W W W W W W W W W W W W W W W W W W W W W W W W W W W W W W W W W W W W W W W W W W", "substrate_atoms": 96, "positions_from_the_learned_potential_A": [[2.54, 2.95, 7.57], [1.76, 5.11, 7.55], [3.32, 0.79, 7.55], [0.01, 11.79, 8.93], [4.25, 3.68, 8.86], [0.84, 2.21, 8.87], [2.54, 2.95, 10.4], [1.73, 5.14, 10.38], [3.37, 0.75, 10.38], [0.0, 11.79, 11.81], [4.26, 3.68, 11.83], [0.83, 2.21, 11.83], [2.54, 2.95, 13.28], [1.72, 5.15, 13.28], [3.37, 0.75, 13.28], [0.0, 0.0, 14.75], [4.26, 3.7, 14.75], [0.83, 2.2, 14.75], [2.54, 2.95, 16.21], [1.72, 5.15, 16.21], [3.37, 0.75, 16.21], [0.0, 0.0, 17.68], [4.26, 3.7, 17.68], [0.83, 2.2, 17.68], [2.54, 2.95, 19.14], [1.72, 5.15, 19.14], [3.37, 0.75, 19.14], [0.0, 0.0, 20.61], [4.26, 3.7, 20.61], [0.83, 2.2, 20.61], [2.54, 2.95, 22.07], [1.72, 5.15, 22.07], [3.37, 0.75, 22.07], [0.0, 0.0, 23.54], [4.26, 3.7, 23.54], [0.83, 2.2, 23.54], [2.54, 2.95, 25.0], [1.7, 5.15, 25.01], [3.39, 0.74, 25.01], [0.02, 11.79, 26.44], [4.26, 3.69, 26.47], [0.83, 2.2, 26.47], [2.54, 2.94, 27.9], [1.62, 5.16, 27.97], [3.47, 0.74, 27.98], [0.09, 11.73, 29.37], [3.84, 3.91, 29.61], [1.24, 1.99, 29.62], [2.54, 8.85, 7.57], [1.76, 11.0, 7.55], [3.32, 6.69, 7.55], [0.01, 5.89, 8.93], [4.25, 9.58, 8.86], [0.84, 8.11, 8.87], [2.54, 8.84, 10.4], [1.73, 11.04, 10.38], [3.37, 6.65, 10.38], [0.0, 5.89, 11.81], [4.26, 9.58, 11.83], [0.83, 8.11, 11.83], [2.54, 8.84, 13.28], [1.72, 11.04, 13.28], [3.37, 6.64, 13.28], [0.0, 5.89, 14.75], [4.26, 9.59, 14.75], [0.83, 8.09, 14.75], [2.54, 8.84, 16.21], [1.72, 11.04, 16.21], [3.37, 6.64, 16.21], [0.0, 5.89, 17.68], [4.26, 9.59, 17.68], [0.83, 8.09, 17.68], [2.54, 8.84, 19.14], [1.72, 11.04, 19.14], [3.37, 6.64, 19.14], [0.0, 5.89, 20.61], [4.26, 9.59, 20.61], [0.83, 8.09, 20.61], [2.54, 8.84, 22.07], [1.72, 11.04, 22.07], [3.37, 6.64, 22.07], [0.0, 5.89, 23.54], [4.26, 9.59, 23.54], [0.83, 8.09, 23.54], [2.54, 8.84, 24.98], [1.72, 11.05, 24.99], [3.36, 6.63, 24.99], [5.07, 5.89, 26.44], [4.27, 9.59, 26.42], [0.81, 8.09, 26.42], [2.54, 8.84, 27.8], [1.76, 11.05, 27.93], [3.33, 6.63, 27.92], [5.0, 5.94, 29.36], [4.21, 9.53, 29.37], [0.87, 8.14, 29.37], [4.54, 6.2, 42.85], [3.12, 5.55, 40.65], [4.53, 6.2, 38.37], [3.12, 5.55, 36.1], [4.54, 6.2, 33.8], [3.14, 5.55, 31.55], [0.02, 8.82, 42.85], [3.69, 8.17, 40.65], [0.01, 8.82, 38.37], [3.69, 8.17, 36.09], [0.01, 8.82, 33.78], [3.69, 8.17, 31.51], [2.28, 7.51, 42.85], [0.86, 6.86, 40.65], [2.27, 7.51, 38.37], [0.86, 6.86, 36.09], [2.29, 7.52, 33.82], [0.94, 6.87, 31.59], [0.58, 11.44, 42.85], [4.25, 10.79, 40.65], [0.58, 11.44, 38.37], [4.25, 10.78, 36.09], [0.57, 11.45, 33.81], [4.18, 10.78, 31.6], [2.85, 10.13, 42.85], [1.43, 9.48, 40.65], [2.84, 10.13, 38.37], [1.42, 9.48, 36.09], [2.82, 10.13, 33.82], [1.43, 9.49, 31.5], [1.15, 2.27, 42.85], [4.82, 1.62, 40.65], [1.14, 2.27, 38.37], [4.81, 1.62, 36.09], [1.14, 2.27, 33.82], [4.8, 1.63, 31.58], [3.41, 0.96, 42.85], [1.99, 0.31, 40.65], [3.4, 0.96, 38.37], [1.99, 0.31, 36.1], [3.4, 0.97, 33.82], [1.98, 0.31, 31.55], [1.72, 4.89, 42.85], [0.3, 4.24, 40.65], [1.71, 4.89, 38.37], [0.3, 4.24, 36.09], [1.72, 4.89, 33.81], [0.32, 4.22, 31.55], [3.98, 3.58, 42.85], [2.56, 2.93, 40.65], [3.97, 3.58, 38.37], [2.55, 2.93, 36.1], [3.98, 3.59, 33.82], [2.56, 2.93, 31.56]], "relaxed_positions_A": [[2.54, 2.95, 7.57], [1.76, 5.11, 7.55], [3.32, 0.79, 7.55], [0.01, 11.79, 8.93], [4.25, 3.68, 8.86], [0.84, 2.21, 8.87], [2.54, 2.95, 10.4], [1.73, 5.14, 10.38], [3.37, 0.75, 10.38], [0.0, 11.79, 11.81], [4.26, 3.68, 11.83], [0.83, 2.21, 11.83], [2.54, 2.95, 13.28], [1.72, 5.15, 13.28], [3.37, 0.75, 13.28], [0.0, 0.0, 14.75], [4.26, 3.7, 14.75], [0.83, 2.2, 14.75], [2.54, 2.95, 16.21], [1.72, 5.15, 16.21], [3.37, 0.75, 16.21], [0.0, 0.0, 17.68], [4.26, 3.7, 17.68], [0.83, 2.2, 17.68], [2.54, 2.95, 19.14], [1.72, 5.15, 19.14], [3.37, 0.75, 19.14], [0.0, 0.0, 20.61], [4.26, 3.7, 20.61], [0.83, 2.2, 20.61], [2.54, 2.95, 22.07], [1.72, 5.15, 22.07], [3.37, 0.75, 22.07], [0.0, 0.0, 23.54], [4.26, 3.7, 23.54], [0.83, 2.2, 23.54], [2.54, 2.95, 25.02], [1.7, 5.14, 25.02], [3.39, 0.75, 25.02], [0.03, 11.8, 26.47], [4.25, 3.69, 26.5], [0.84, 2.21, 26.5], [2.55, 2.95, 27.96], [1.62, 5.15, 28.0], [3.47, 0.74, 28.0], [0.1, 11.71, 29.4], [3.87, 3.94, 29.61], [1.23, 1.95, 29.61], [2.54, 8.85, 7.57], [1.76, 11.0, 7.55], [3.32, 6.69, 7.55], [0.01, 5.89, 8.93], [4.25, 9.58, 8.86], [0.84, 8.11, 8.87], [2.54, 8.84, 10.4], [1.73, 11.04, 10.38], [3.37, 6.65, 10.38], [0.0, 5.89, 11.81], [4.26, 9.58, 11.83], [0.83, 8.11, 11.83], [2.54, 8.84, 13.28], [1.72, 11.04, 13.28], [3.37, 6.64, 13.28], [0.0, 5.89, 14.75], [4.26, 9.59, 14.75], [0.83, 8.09, 14.75], [2.54, 8.84, 16.21], [1.72, 11.04, 16.21], [3.37, 6.64, 16.21], [0.0, 5.89, 17.68], [4.26, 9.59, 17.68], [0.83, 8.09, 17.68], [2.54, 8.84, 19.14], [1.72, 11.04, 19.14], [3.37, 6.64, 19.14], [0.0, 5.89, 20.61], [4.26, 9.59, 20.61], [0.83, 8.09, 20.61], [2.54, 8.84, 22.07], [1.72, 11.04, 22.07], [3.37, 6.64, 22.07], [0.0, 5.89, 23.54], [4.26, 9.59, 23.54], [0.83, 8.09, 23.54], [2.54, 8.84, 24.99], [1.73, 11.04, 25.0], [3.36, 6.64, 25.0], [5.06, 5.89, 26.48], [4.27, 9.59, 26.44], [0.82, 8.09, 26.44], [2.54, 8.84, 27.84], [1.78, 11.04, 27.94], [3.31, 6.64, 27.94], [4.99, 5.97, 29.4], [4.22, 9.53, 29.37], [0.87, 8.15, 29.37], [4.54, 6.22, 42.85], [3.12, 5.56, 40.65], [4.53, 6.22, 38.37], [3.12, 5.56, 36.09], [4.54, 6.22, 33.79], [3.12, 5.56, 31.52], [0.02, 8.84, 42.85], [3.69, 8.18, 40.65], [0.01, 8.84, 38.37], [3.68, 8.18, 36.08], [0.01, 8.84, 33.77], [3.68, 8.16, 31.48], [2.28, 7.53, 42.85], [0.86, 6.87, 40.65], [2.27, 7.53, 38.37], [0.86, 6.88, 36.09], [2.29, 7.53, 33.8], [0.93, 6.89, 31.57], [0.58, 11.46, 42.85], [4.25, 10.8, 40.65], [0.57, 11.46, 38.37], [4.25, 10.8, 36.08], [0.57, 11.46, 33.79], [4.17, 10.79, 31.58], [2.84, 10.15, 42.85], [1.43, 9.49, 40.65], [2.84, 10.15, 38.37], [1.42, 9.49, 36.08], [2.82, 10.15, 33.8], [1.42, 9.51, 31.48], [1.15, 2.29, 42.85], [4.82, 1.63, 40.65], [1.14, 2.29, 38.37], [4.81, 1.63, 36.08], [1.13, 2.28, 33.79], [4.79, 1.63, 31.56], [3.41, 0.98, 42.85], [1.99, 0.32, 40.65], [3.4, 0.98, 38.37], [1.98, 0.32, 36.09], [3.39, 0.98, 33.81], [1.98, 0.33, 31.51], [1.71, 4.91, 42.85], [0.3, 4.25, 40.65], [1.7, 4.91, 38.37], [0.29, 4.25, 36.08], [1.71, 4.91, 33.81], [0.31, 4.25, 31.56], [3.97, 3.6, 42.85], [2.56, 2.94, 40.65], [3.97, 3.6, 38.37], [2.55, 2.94, 36.09], [3.97, 3.61, 33.79], [2.55, 2.94, 31.5]], "largest_force_eV_per_A": 0.013}, "notes_on_the_results": {"known_limit": "Against measurements of liquid metals on crystals with a gap, this method's works of separation did worse than predicting no change. They are those of ideal, clean faces, and can be many times the measured ones, above all on diamond, SiC and nitrides. ", "warnings": ["The slab of OsP₂ carries a field, by which its levels are put 0.13 eV higher at the interface than in its middle. The values are less sure for that.", "Alone, the slab of OsP₂ has states deep in its gap, as a face that isn't fully reconstructed does. Its bare levels, the dipole and the work may therefore be far from a real surface's, and so may the line-up where the crystals hardly bond."]}, "run_times": ["structure search with the learned potential PET-MAD and D3 (150 atoms): 217 s on 16 vCPUs (Intel Xeon).", "r²SCAN+rVV10 potentials and edges of a bulk crystal in our DFT code (6 atoms): 11 s on 16 vCPUs (AMD EPYC).", "HSE06 band edges of a bulk crystal in our DFT code (6 atoms): 7 s on 16 vCPUs (AMD EPYC).", "r²SCAN+rVV10 relaxation of a slab in our DFT code, 3 runs (54 to 150 atoms): 57 to 948 s each on 16 vCPUs (AMD EPYC).", "r²SCAN+rVV10 single point of a slab in our DFT code (150 atoms): 304 s on 60 vCPUs (Intel Xeon).", "r²SCAN+rVV10 single point of a slab in our DFT code, 2 runs (54 to 96 atoms): 36 to 135 s each on 16 vCPUs (AMD EPYC)."]}